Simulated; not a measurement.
{"formula": "Ba2Cu3In", "space_group": "Fmmm", "property": "magnetic ground state among collinear orders", "method": {"name": "r²SCAN", "program": "dft", "known_error": "On metals with no moment on V to Ni or in an f shell in our tests, it told rightly whether a magnet has a net moment or is an antiferromagnet in 4 of 7, gave moments to 7 of 18 that have no magnetic order, and made weak magnets' moments several times too large. Its competing phases and elements may have used any of our builds. Put on one zero, their energies agreed within 0.13 meV per atom in nine of ten, but about one magnetic run in fifty ended in another state."}, "notes": ["The moments are spins alone, and a site's is that within a sphere whose radius is about 0.4 of its atom's shortest bond.", "A label such as Ba1 counts that element's sites, in the structure's order."], "caution": "Some of these results are doubtful; see the notes after them.", "values": {"magnetic_order": "ferromagnetic", "kind_of_order_is_decided_in_this_method": false, "net_moment_μB_per_formula_unit": 0.29, "magnetisation_T": 0.02, "site_moments_μB": {"Ba1": 0.03, "In": 0.05}, "spin_polarisation_at_fermi_level_percent": -10, "list_of_orders": [{"order": "parallel spins", "energy_meV_per_magnetic_atom": 0}, {"order": "no moments", "energy_meV_per_magnetic_atom": 5.4}]}, "structure": {"cell": {"a": 9.625, "b": 8.952, "c": 15.505}, "sites": [["Ba", "8f", 0.25, 0.25, 0.25], ["Ba", "8g", 0.2384, 0, 0], ["Cu", "8i", 0, 0, 0.1603], ["Cu", "16m", 0, 0.261, 0.4205], ["In", "8i", 0, 0, 0.3364]], "relaxed_in": "r²SCAN", "starting_structure": "a guess, made by putting other elements into a known structure and scaling its cell"}, "ground_state": {"method": "r²SCAN", "program": "dft", "energy_above_hull_meV_per_atom": 141}, "notes_on_the_results": {"notes": ["By their coarse meshes of k-points, the list's energies can be several meV off.", "The polarisation is averaged over about 0.1 eV, and is negative since it favours the minority spin.", "The crystal's relaxation moved far from the starting structure.", "The magnetic order is undecided, since no order with opposed spins was tried. The values are for parallel spins. DFT often gives a metal weak moments that the real one lacks, so this one's may not be real.", "This is the lowest state found from two collinear starts. The list's distances and energies, per magnetic atom, are from rougher runs with fewer k-points, on the structure relaxed from parallel spins. With the two compared states relaxed and with the full k-points, the best other state lies 2.7 meV per magnetic atom higher. Most of the moment lies outside the spheres of the atoms that count as magnetic, so these energies aren't couplings between those atoms' spins. The atoms that count as magnetic here are half of the Ba and all of the In."]}}